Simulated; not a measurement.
{"material": "P4₂/mnm MgSb₂O₆(001) on Fm-3m ThO₂(111)", "family": "junctions of semiconductors and insulators", "design": {"substrate": "ThO2", "film": "MgSb2O6", "fit": 1}, "method": "One abrupt interface between two stoichiometric slabs in vacuum, at 0 K, with the film strained to the substrate. Indices are on the axes of each space group's standard setting. Each crystal was relaxed beforehand in r²SCAN+rVV10 in VASP. The learned potential PET-MAD ranked its faces and endings, and with D3 chose the arrangement, and but for magnetic metals and some other magnets set the film's thinning and inner displacements and each slab's far face, which DFT holds as they are. r²SCAN+rVV10 in our DFT code (PAW, 480 eV, dipole correction) relaxed up to 6 Å on each side of the interface, and the same atoms of each slab alone, for up to three pairs of endings. The values are those of the pair with the highest work of separation less the cost of its two cuts, which is the potential's less what the bare slabs gain in DFT. Band edges are those of the unstrained bulk crystals in HSE06, plus any spin–orbit shift from r²SCAN in VASP, lined up by the atoms' potentials in each slab's middle, and followed to the interface along any field there.", "check_against_measurements": {"summary": "The valence offsets were compared with published measurements on 103 pairs, whatever face was measured, and the conduction offsets on 40, many of them derived from measured gaps. They were 0.91 and 0.93 eV off (root mean square). Half of the valence offsets were within 0.38 eV, but 19 missed by over 1 eV, and the worst by 3.9 eV. Sorted afterwards, those with a face that is said to be made neutral by a partly filled plane, or with a warning of a field, did no better than predicting no change, and those with a gap of over 6 eV were about 1.2 eV off. The work and the dipole are unchecked. About a fifth of the library was added after this comparison: most of its magnets, ordered alloys and semimetals, every crystal of over 24 atoms, and those with Pr, Nd or a noble gas.", "properties": {"valence offset": {"bar": "missed, with a mean error in a change of 0.92 eV, against a bar of 0.35 and 1.76 for predicting no change", "least_change_taken_as_resolved": "0.95 eV"}, "conduction offset": {"bar": "missed, with a mean error in a change of 0.70 eV, against a bar of 0.35 and 1.42 for predicting no change", "least_change_taken_as_resolved": "0.95 eV"}}}, "known_limit": "Our DFT code often warns that a k-mesh, which is shifted off Γ, lacks the crystal's symmetry. For 107 bulk crystals with that warning, the HSE06 gaps were within 0.1 eV of VASP's. Its effect on the slabs is untested.", "warnings": ["Nothing tests how far the two crystals would react in time, or whether this interface could be grown. Other faces, endings or oxygen contents can give very different values."], "caution": "Some of these results are doubtful; see the notes after them.", "substrate": {"formula": "ThO2", "space_group": "Fm-3m", "lattice_lengths_A": [5.59, 5.59, 5.59], "face": "(111)", "cells_in_the_ending": 1, "outer_planes_before_relaxing": "O, Th at 0.8 Å, O at 1.6 Å", "on_the_relaxed_bare_face": "each element's outermost atom lies at a depth of 0.0 Å for O and 0.8 Å for Th", "hse06_gap_eV": 6.03, "r2scan_rvv10_gap_without_spin_orbit_coupling_eV": 4.88, "spin_orbit_coupling_included": true, "bare_ionisation_energy_eV": 6.94, "bare_electron_affinity_eV": 0.91}, "film": {"formula": "MgSb2O6", "space_group": "P4_2/mnm", "lattice_lengths_A": [4.65, 4.65, 9.254], "face": "(001)", "cells_in_the_ending": 1, "outer_planes_before_relaxing": "SbO₂, MgO₂ at 1.6 Å", "on_the_relaxed_bare_face": "each element's outermost atom lies at a depth of 0.0 Å for O, 0.5 Å for Sb and 1.6 Å for Mg", "note": "The lattice lengths are the unstrained crystal's, and the bare levels the strained film's.", "hse06_gap_eV": 3.27, "r2scan_rvv10_gap_without_spin_orbit_coupling_eV": 2.16, "spin_orbit_coupling_included": true, "bare_ionisation_energy_eV": 8.53, "bare_electron_affinity_eV": 5.26}, "fit": "3 cells of MgSb₂O₆(001) on 5 of ThO₂(111), with [110] along [1-21], in 67.6 Å² and 198 atoms; the film is strained by +4.1% and +0.2% in the plane and −1.0% along its normal", "values": {"valence_offset_eV": -0.41, "conduction_offset_eV": -3.17, "work_of_separation_J_per_m2": 1.56, "shortest_distance_across_A": 1.99, "interface_dipole_eV": 1.18, "alignment": "staggered (type II), with the lower conduction edge in MgSb₂O₆ and the higher valence edge in ThO₂"}, "standard_errors": {}, "definitions": {"valence_offset_eV": "The film's valence edge less the substrate's.", "conduction_offset_eV": "The film's conduction edge less the substrate's.", "work_of_separation_J_per_m2": "The energy to part the interface into two relaxed slabs, with the film still strained.", "shortest_distance_across_A": "The shortest distance between an atom of the substrate and one of the film.", "interface_dipole_eV": "How far joining raises the film's levels against the substrate's, from where a common vacuum level puts them."}, "search": ["the learned potential PET-MAD, with D3's dispersion, relaxed 32 placings, and has a work of separation of 1.62 J/m² for this one", "ThO₂ ends, before relaxing and in one cell of its face, in O, Th at 0.8 Å, O at 1.6 Å", "MgSb₂O₆ ends, before relaxing and in one cell of its face, in SbO₂, MgO₂ at 1.6 Å"], "other_endings": [], "bonding": "shortest distance across 1.99 Å (Sb–O, the film's atom first); contacts within 1.17 times their covalent radii and 0.7 Å of both atoms' shortest: Sb–O 4.4 per nm² at 1.99–2.02 Å, O–Th 8.9 per nm² at 2.46–2.61 Å", "structure": {"cell_A": [[0.0, 6.846, 0.0], [-9.881, -3.423, 0.0], [0.0, 0.0, 50.4]], "symbols": "O Th O O Th O O Th O O Th O O Th O O Th O O Th O O Th O O Th O O Th O O Th O O Th O O Th O O Th O O Th O O Th O O Th O O Th O O Th O O Th O O Th O O Th O O Th O O Th O O Th O O Th O O Th O O Th O O Th O O Th O O O Sb Mg O O Sb O O O O Sb Mg O O Sb O O O O Sb Mg O O Sb O O O O Sb Mg O O Sb O O O O Sb Mg O O Sb O O O O Sb Mg O O Sb O O O O Sb Mg O O Sb O O O O Sb Mg O O Sb O O O O Sb Mg O O Sb O O O O Sb Mg O O Sb O O O O Sb Mg O O Sb O O O O Sb Mg O O Sb O O", "substrate_atoms": 90, "positions_from_the_learned_potential_A": [[-7.91, 0.0, 6.82], [-5.93, 1.14, 7.55], [-7.91, 2.28, 8.39], [-5.93, 1.14, 9.9], [-7.91, 2.28, 10.72], [-7.9, -0.0, 11.54], [-7.9, 2.28, 13.15], [-7.9, -0.0, 13.96], [-5.93, 1.14, 14.76], [-7.9, -0.0, 16.38], [-5.93, 1.14, 17.18], [-7.9, 2.28, 17.99], [-5.91, 1.19, 19.57], [-7.9, 2.27, 20.44], [-7.91, 0.03, 20.97], [-7.9, 2.1, 23.12], [-7.89, -0.02, 24.16], [-5.45, 1.23, 24.77], [-3.96, 0.0, 6.82], [-1.98, 1.14, 7.55], [-3.95, 2.28, 8.39], [-1.98, 1.14, 9.9], [-3.95, 2.28, 10.72], [-3.95, 0.0, 11.54], [-3.95, 2.28, 13.15], [-3.95, -0.0, 13.96], [-1.98, 1.14, 14.76], [-3.95, -0.0, 16.38], [-1.98, 1.14, 17.18], [-3.95, 2.28, 17.99], [-1.95, 1.11, 19.58], [-3.97, 2.28, 20.36], [-3.97, -0.06, 21.11], [-4.07, 2.22, 22.66], [-3.83, -0.02, 23.46], [-1.89, 1.17, 23.86], [-5.93, 3.42, 6.82], [-3.96, 4.56, 7.55], [-5.93, -1.14, 8.39], [-3.95, 4.56, 9.9], [-5.93, -1.14, 10.72], [-5.93, 3.42, 11.54], [-5.93, -1.14, 13.15], [-5.93, 3.42, 13.96], [-3.95, 4.56, 14.76], [-5.93, 3.42, 16.38], [-3.95, 4.56, 17.18], [-5.93, -1.14, 17.99], [-3.97, 4.53, 19.58], [-5.99, -1.14, 20.45], [-6.02, 3.47, 21.29], [-6.19, -0.98, 22.93], [-5.87, 3.41, 23.71], [-4.03, 4.59, 23.85], [-0.0, 0.0, 6.82], [-7.91, -2.28, 7.55], [-0.0, 2.28, 8.39], [-7.9, -2.28, 9.9], [-0.0, 2.28, 10.72], [-9.88, 3.42, 11.54], [-9.88, -1.14, 13.15], [-9.88, 3.42, 13.96], [-7.9, -2.28, 14.76], [-9.88, 3.42, 16.38], [-7.9, -2.28, 17.18], [-9.88, -1.14, 17.99], [-7.9, -2.31, 19.56], [-9.82, -1.14, 20.45], [-9.78, -3.37, 21.3], [-9.61, -0.98, 22.94], [-0.05, -0.01, 23.71], [-7.9, -2.4, 24.68], [-1.98, 3.42, 6.82], [-0.0, 4.56, 7.55], [-1.98, 5.71, 8.39], [-9.88, 1.14, 9.9], [-1.98, 5.7, 10.72], [-1.98, 3.42, 11.54], [-1.98, 5.7, 13.15], [-1.98, 3.42, 13.96], [-9.88, 1.14, 14.76], [-1.98, 3.42, 16.38], [-9.88, 1.14, 17.18], [-1.98, 5.7, 17.99], [-0.01, 4.61, 19.57], [-1.95, 5.7, 20.36], [-1.96, 3.36, 21.12], [-1.85, 5.65, 22.66], [-2.09, 3.4, 23.46], [-0.49, 4.67, 24.78], [-7.9, -1.61, 43.58], [-7.9, 2.02, 43.53], [-7.9, 0.19, 43.15], [-7.9, 3.58, 41.93], [-0.02, 0.18, 41.66], [-5.9, 3.6, 41.66], [-7.9, 0.17, 40.14], [-7.9, 2.23, 40.17], [-7.9, -1.88, 40.17], [-0.01, 0.18, 38.69], [-5.91, 3.59, 38.69], [-7.9, 3.6, 38.71], [-7.9, 0.18, 37.14], [-7.89, -1.97, 37.14], [-7.91, 2.32, 37.14], [-7.9, 3.6, 35.6], [-5.9, 3.59, 35.58], [-0.01, 0.19, 35.58], [-7.88, -1.88, 34.14], [-7.91, 2.23, 34.14], [-7.9, 0.18, 34.11], [-7.9, 3.6, 32.56], [-0.06, 0.19, 32.56], [-5.86, 3.59, 32.56], [-7.9, 0.15, 31.03], [-7.9, 2.21, 31.02], [-7.89, -1.89, 31.0], [-0.01, 0.17, 29.54], [-5.91, 3.58, 29.54], [-7.9, 3.54, 29.6], [-7.9, 0.18, 27.94], [-7.9, -1.9, 28.19], [-7.9, 2.35, 27.95], [-7.9, 3.86, 26.6], [-6.01, 3.6, 26.25], [-9.79, -3.24, 26.26], [-4.61, 1.81, 43.58], [-4.6, -1.4, 43.53], [-4.6, 3.62, 43.15], [-4.61, 0.15, 41.93], [-6.6, 0.18, 41.66], [-2.61, 0.18, 41.66], [-4.6, 3.6, 40.14], [-4.61, -1.2, 40.17], [-4.6, 1.55, 40.17], [-6.59, 0.18, 38.69], [-2.62, 0.17, 38.69], [-4.6, 0.18, 38.71], [-4.6, 3.6, 37.14], [-4.59, 1.45, 37.14], [-4.62, -1.1, 37.14], [-4.6, 0.18, 35.6], [-2.61, 0.16, 35.58], [-6.6, 0.19, 35.58], [-4.59, 1.54, 34.14], [-4.61, -1.19, 34.14], [-4.6, 3.6, 34.11], [-4.6, 0.18, 32.56], [-6.64, 0.19, 32.56], [-2.56, 0.16, 32.56], [-4.59, 3.61, 31.02], [-4.59, -1.19, 30.98], [-4.56, 1.55, 30.97], [-6.59, 0.22, 29.54], [-2.59, 0.2, 29.47], [-4.59, 0.18, 29.55], [-4.7, 3.66, 27.86], [-4.67, 1.53, 27.97], [-4.64, -1.07, 28.01], [-4.91, 0.28, 26.51], [-3.23, -0.15, 25.79], [-6.71, -0.29, 26.34], [-1.31, 5.23, 43.58], [-1.31, 2.02, 43.53], [-1.31, 0.19, 43.15], [-1.31, 3.58, 41.93], [-3.31, 3.6, 41.66], [-9.19, 0.18, 41.66], [-1.31, 0.17, 40.14], [-1.31, 2.23, 40.17], [-1.31, 4.97, 40.17], [-3.3, 3.6, 38.69], [-9.2, 0.17, 38.69], [-1.31, 3.6, 38.71], [-1.31, 0.18, 37.14], [-1.3, 4.88, 37.14], [-1.32, 2.32, 37.14], [-1.31, 3.6, 35.6], [-9.2, 0.16, 35.58], [-3.3, 3.61, 35.58], [-1.3, 4.97, 34.14], [-1.32, 2.23, 34.14], [-1.31, 0.18, 34.11], [-1.31, 3.6, 32.56], [-3.35, 3.61, 32.56], [-9.15, 0.16, 32.56], [-1.32, 0.19, 31.02], [-1.33, 2.24, 30.98], [-1.34, 4.98, 30.97], [-3.32, 3.63, 29.47], [-9.2, 0.22, 29.54], [-1.33, 3.6, 29.55], [-1.21, 0.24, 27.86], [-1.25, 4.96, 27.97], [-1.27, 2.36, 28.01], [-1.01, 3.71, 26.51], [-9.09, -0.28, 26.34], [-2.69, 3.28, 25.8]], "relaxed_positions_A": [[-7.91, 0.0, 6.82], [-5.93, 1.14, 7.55], [-7.91, 2.28, 8.39], [-5.93, 1.14, 9.9], [-7.91, 2.28, 10.72], [-7.9, 0.0, 11.54], [-7.9, 2.28, 13.15], [-7.9, 0.0, 13.96], [-5.93, 1.14, 14.76], [-7.9, 0.0, 16.38], [-5.93, 1.14, 17.18], [-7.9, 2.28, 17.99], [-5.93, 1.17, 19.6], [-7.9, 2.27, 20.44], [-7.9, 0.04, 21.14], [-7.9, 2.13, 23.16], [-7.9, -0.03, 24.01], [-5.41, 1.25, 24.8], [-3.96, 0.0, 6.82], [-1.98, 1.14, 7.55], [-3.95, 2.28, 8.39], [-1.98, 1.14, 9.9], [-3.95, 2.28, 10.72], [-3.95, 0.0, 11.54], [-3.95, 2.28, 13.15], [-3.95, 0.0, 13.96], [-1.98, 1.14, 14.76], [-3.95, 0.0, 16.38], [-1.98, 1.14, 17.18], [-3.95, 2.28, 17.99], [-1.95, 1.11, 19.6], [-3.97, 2.28, 20.36], [-3.97, -0.06, 21.15], [-4.06, 2.23, 22.69], [-3.82, -0.03, 23.49], [-1.91, 1.16, 23.95], [-5.93, 3.42, 6.82], [-3.96, 4.56, 7.55], [-5.93, -1.14, 8.39], [-3.95, 4.56, 9.9], [-5.93, -1.14, 10.72], [-5.93, 3.42, 11.54], [-5.93, -1.14, 13.15], [-5.93, 3.42, 13.96], [-3.95, 4.56, 14.76], [-5.93, 3.42, 16.38], [-3.95, 4.56, 17.18], [-5.93, -1.14, 17.99], [-3.97, 4.54, 19.6], [-5.98, -1.13, 20.44], [-6.02, 3.47, 21.31], [-6.13, -1.01, 22.97], [-5.85, 3.42, 23.71], [-4.01, 4.58, 23.94], [-0.0, 0.0, 6.82], [-7.91, -2.28, 7.55], [-0.0, 2.28, 8.39], [-7.9, -2.28, 9.9], [-0.0, 2.28, 10.72], [-9.88, 3.42, 11.54], [-9.88, -1.14, 13.15], [-9.88, 3.42, 13.96], [-7.9, -2.28, 14.76], [-9.88, 3.42, 16.38], [-7.9, -2.28, 17.18], [-9.88, -1.14, 17.99], [-7.9, -2.29, 19.59], [-9.83, -1.13, 20.44], [-9.79, -3.38, 21.31], [-9.68, -1.01, 22.97], [-0.08, -0.0, 23.71], [-7.9, -2.37, 24.66], [-1.98, 3.42, 6.82], [-0.0, 4.56, 7.55], [-1.98, 5.71, 8.39], [-9.88, 1.14, 9.9], [-1.98, 5.7, 10.72], [-1.98, 3.42, 11.54], [-1.98, 5.7, 13.15], [-1.98, 3.42, 13.96], [-9.88, 1.14, 14.76], [-1.98, 3.42, 16.38], [-9.88, 1.14, 17.18], [-1.98, 5.7, 17.99], [0.0, 4.6, 19.6], [-1.96, 5.7, 20.36], [-1.96, 3.37, 21.15], [-1.87, 5.65, 22.69], [-2.11, 3.4, 23.49], [-0.52, 4.68, 24.8], [-7.9, -1.6, 43.56], [-7.9, 2.03, 43.51], [-7.9, 0.21, 43.12], [-7.9, 3.59, 41.91], [-0.02, 0.19, 41.64], [-5.9, 3.61, 41.64], [-7.9, 0.18, 40.12], [-7.9, 2.24, 40.15], [-7.9, -1.86, 40.15], [-0.01, 0.19, 38.67], [-5.91, 3.6, 38.67], [-7.9, 3.61, 38.69], [-7.9, 0.19, 37.12], [-7.89, -1.96, 37.12], [-7.91, 2.33, 37.12], [-7.9, 3.61, 35.58], [-5.91, 3.6, 35.56], [-0.01, 0.2, 35.56], [-7.89, -1.87, 34.12], [-7.91, 2.24, 34.12], [-7.9, 0.19, 34.09], [-7.9, 3.61, 32.54], [-0.06, 0.2, 32.54], [-5.86, 3.6, 32.54], [-7.9, 0.16, 31.0], [-7.91, 2.22, 31.01], [-7.89, -1.88, 30.99], [-0.01, 0.17, 29.53], [-5.91, 3.59, 29.53], [-7.9, 3.56, 29.58], [-7.9, 0.22, 27.9], [-7.9, -1.86, 28.2], [-7.9, 2.4, 27.94], [-7.9, 3.95, 26.58], [-6.03, 3.62, 26.26], [-9.78, -3.22, 26.26], [-4.61, 1.82, 43.56], [-4.61, -1.39, 43.51], [-4.61, 3.63, 43.12], [-4.61, 0.16, 41.91], [-6.61, 0.19, 41.64], [-2.61, 0.19, 41.64], [-4.61, 3.61, 40.12], [-4.61, -1.19, 40.15], [-4.6, 1.56, 40.15], [-6.6, 0.19, 38.67], [-2.62, 0.18, 38.67], [-4.61, 0.19, 38.69], [-4.61, 3.61, 37.12], [-4.6, 1.47, 37.12], [-4.62, -1.09, 37.12], [-4.61, 0.19, 35.58], [-2.61, 0.18, 35.56], [-6.6, 0.2, 35.56], [-4.59, 1.56, 34.12], [-4.62, -1.18, 34.12], [-4.61, 3.61, 34.09], [-4.61, 0.19, 32.54], [-6.65, 0.2, 32.54], [-2.57, 0.17, 32.54], [-4.6, 3.62, 30.98], [-4.6, -1.18, 30.98], [-4.57, 1.56, 30.97], [-6.59, 0.26, 29.54], [-2.6, 0.21, 29.47], [-4.6, 0.19, 29.54], [-4.67, 3.66, 27.79], [-4.69, 1.54, 27.97], [-4.67, -1.07, 28.02], [-4.93, 0.28, 26.51], [-3.23, -0.15, 25.87], [-6.73, -0.29, 26.33], [-1.31, 5.24, 43.56], [-1.31, 2.03, 43.51], [-1.31, 0.21, 43.12], [-1.31, 3.59, 41.91], [-3.31, 3.61, 41.64], [-9.2, 0.19, 41.64], [-1.31, 0.18, 40.12], [-1.32, 2.24, 40.15], [-1.31, 4.98, 40.15], [-3.3, 3.62, 38.67], [-9.21, 0.18, 38.67], [-1.31, 3.61, 38.69], [-1.31, 0.19, 37.12], [-1.3, 4.89, 37.12], [-1.32, 2.33, 37.12], [-1.31, 3.61, 35.58], [-9.2, 0.18, 35.56], [-3.31, 3.62, 35.56], [-1.3, 4.98, 34.12], [-1.32, 2.24, 34.12], [-1.31, 0.19, 34.09], [-1.31, 3.61, 32.54], [-3.35, 3.63, 32.54], [-9.15, 0.17, 32.54], [-1.32, 0.2, 30.98], [-1.33, 2.25, 30.98], [-1.34, 4.99, 30.97], [-3.32, 3.64, 29.47], [-9.21, 0.25, 29.54], [-1.32, 3.61, 29.54], [-1.25, 0.24, 27.8], [-1.23, 4.96, 27.98], [-1.25, 2.36, 28.02], [-0.99, 3.71, 26.51], [-9.08, -0.29, 26.33], [-2.7, 3.28, 25.88]], "largest_force_eV_per_A": 0.065}, "notes_on_the_results": {"warnings": ["The slab of MgSb₂O₆ carries a field, by which its levels are put 0.16 eV lower at the interface than in its middle. The values are less sure for that.", "The crystals have begun to react or mix, and the values include that. These atoms have lost at least half of their shortest bonds to their own crystal, and are bonded to the other: 2 O of MgSb₂O₆ (from Mg to Th)."]}, "run_times": ["structure search with the learned potential PET-MAD and D3 (198 atoms): 478 s on 16 vCPUs (Intel Xeon).", "r²SCAN+rVV10 potentials and edges of a bulk crystal in our DFT code, 2 runs (3 to 18 atoms): 4 to 7 s each on 16 vCPUs (AMD EPYC).", "HSE06 band edges of a bulk crystal in our DFT code, 2 runs (3 to 18 atoms): 6 to 8 s each on 16 vCPUs (AMD EPYC).", "r²SCAN+rVV10 relaxation of a slab in our DFT code, 3 runs (90 to 198 atoms): 71 to 977 s each on 16 vCPUs (AMD EPYC, Intel Xeon).", "r²SCAN+rVV10 single point of a slab in our DFT code, 3 runs (90 to 198 atoms): 27 to 157 s each on 16 vCPUs (AMD EPYC, Intel Xeon)."]}